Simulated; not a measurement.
{"reaction": "Ir(CH2CHCH2)(CO)2 + N2H4 → Ir(CH2CHCH2)(NH2)2(CO)2", "what": "Oxidative addition in the gas: the metal inserts into the N–NH2 bond of N2H4.", "abbreviations": {"CH2CHCH2": "allyl"}, "about": "One reaction of two uncharged molecules in the gas. The first is a precursor for atomic layer or chemical vapour deposition, a fragment of one or the product of its earlier exchanges, and the other a co-reactant, etchant, by-product or radical that it may meet. Such reactions run where doses overlap, and are only analogues of those on a surface. The reaction was listed by rule, so the same pair may react faster in another way, and its molecules may never have been made. Each is taken as a monomer, though some, such as BH3 and many of Al's, dimerise. Formulas show which atoms are joined, and no multiple bonds.", "method": {"program": "PySCF 2.15.1, in Gaussian basis sets with density fitting. Elements beyond Kr have scalar-relativistic core potentials, and lighter ones no relativity.", "search": "The learned potential OrbMol-v2 searched each molecule's shapes, conformers and spins. It sought the path from random guesses with the bonds half made, and by drawing the free molecules together, and followed each saddle down on both sides. Isomers of one complex are taken to interconvert freely.", "structures": "The lowest few forms of each molecule and the lowest path's saddles were relaxed in ωB97X-D3(BJ), in def2-TZVP with def2-SVP on C and H. So were that path's intermediates, and the reactants' complex and the deepest one where the potential binds them by over 34 kJ/mol, in one whole spin. That functional also gave the harmonic vibrations (by finite differences), the dipoles, the Mayer bond orders and the Hirshfeld charges, whose free atoms are spherical, spin-restricted Hartree–Fock ones.", "energies": "Single points on those structures in def2-TZVPD, with no counterpoise correction. ωB97M-V is the main method, and each molecule has the spin that is lowest in it. Open shells are unrestricted, and so is a singlet saddle, pair's complex or molecule with a partly filled d shell, where ωB97X-D3(BJ) finds that lower. Those states were tested for stability only in that functional, from which the others start. The d⁰ molecules of Cr, Ru and Os were tested too, unless a doubt says otherwise, but are taken as open shells only where all four functionals prefer that by 8 kJ/mol or more, since exact exchange favours it. Other singlet molecules are restricted and untested. r²SCAN has no exact exchange, and usually puts barriers too low. Spin–orbit coupling is left out, but for the levels of free O, OH and halogen atoms, which are from separate first-order PBE0 runs in our DFT code.", "CCSD(T)": "On restricted Hartree–Fock orbitals with a frozen core, in def2-TZVPP, plus MP2's change on going to def2-QZVPP. It isn't extrapolated to a complete basis. Transition metals' outer s and p shells, and the d shells of Ga to Br and In to I, are correlated in these valence bases with no counterpoise correction, which overbinds their saddles and complexes (by up to 26 kJ/mol, or 39%, in a few tests in MP2).", "thermal_terms": "Ideal gases at 1 bar, of rigid rotors with unscaled harmonic vibrations, each in one conformer. The entropy of modes under about 100 cm⁻¹ is damped by Grimme's formula. All the methods share these terms."}, "known_errors": ["Against measurements on small molecules, ωB97M-V missed three of our five marks. Its reaction enthalpies are off by 7 kJ/mol on average (8%) in 27 cases with no transition metal, which passed, and by 20 (24%) in 14 with one, which missed. Its 16 rates of abstraction are off threefold on average, which passed. Its 12 other rates are off twentyfold, and their changes between like cases by 106%, which missed. The worst are its only two of transition metals: Ti(NMe2)4 with NH3 is ten million times too slow, for no known reason, and Fe(CO)4 with H2, which changes spin, 20,000 times too fast. Its 20 activation energies are off by 7 kJ/mol (42%), which missed. In that order CCSD(T), which lacks that Ti case, is off by 6%, 16%, elevenfold, eightfold and 21%. Four more cases have no calculated rate. Nearly all the rates are of silanes and germanes, and none is of Mo, W, Ru, Rh or Ir, nor of an exchange between centres, a silylation, an addition to an oxo or a transfer of O.", "In 47 random cases with a rate, most of them small, a separate search from other random starts gave one over ten times higher in 1 (2%), by 300,000 times, and over ten times lower in 2.", "DFT refines only the potential's lowest saddle for a stage, unless that fails. "], "molecules": {"Ir(CH2CHCH2)(CO)2": {"spin": "singlet", "charges_e": ["Ir -0.00"], "dipole_D": 2.63, "symmetry_number": 1}, "N2H4": {"spin": "singlet", "reacting_bonds": ["N–N 1.42 Å, order 1.08"], "charges_e": ["N -0.23"], "dipole_D": 2.04, "symmetry_number": 2}, "Ir(CH2CHCH2)(NH2)2(CO)2": {"spin": "singlet", "reacting_bonds": ["Ir–N 2.09 Å, order 0.79", "Ir–N 2.07 Å, order 0.80"], "charges_e": ["Ir +0.26"], "dipole_D": 3.28, "symmetry_number": 1}}, "the_parted_bond_in_the_product": "N–N 2.75 Å, order 0.00", "of_which_zero_point_kJ_mol": 2.1, "reaction_entropy_at_298_K_J_mol_K": -171.2, "doubts": ["A single product has to lose its energy in collisions, so at a reactor's low pressure the rate can be far lower, or the product may fall apart in another way.", "Some of these results are doubtful; see the notes after them."], "notes_on_the_results": {"doubts": ["In ωB97X-D3(BJ) Ir(CH2CHCH2)(NH2)2(CO)2 has a singlet form at least 62 kJ/mol lower, in which a new C–N bond has formed, so it may not last."]}, "run_times": ["search over shapes, conformers and spins, with the learned potential OrbMol-v2, 3 runs (6 to 19 atoms): 16 to 215 s each on 4 vCPUs (AMD EPYC, Intel Xeon).", "ωB97X-D3(BJ) relaxations and vibrations, and single points in four functionals, in PySCF, 2 runs (13 to 19 atoms): 795 to 4,771 s each on 8 vCPUs (AMD EPYC).", "ωB97X-D3(BJ) relaxations and vibrations, and single points in four functionals, in PySCF (6 atoms): 35 s on 4 vCPUs (AMD EPYC).", "search for a reaction's path, with the learned potential OrbMol-v2, 3 runs (19 atoms): 706 to 1,132 s each on 16 vCPUs (AMD EPYC).", "ωB97X-D3(BJ) saddle search and vibrations, and single points in four functionals, in PySCF, 2 runs (19 atoms): 4,312 to 5,855 s each on 8 vCPUs (AMD EPYC).", "ωB97X-D3(BJ) relaxation of a complex, its vibrations, and single points in four functionals, in PySCF, 2 runs (19 atoms): 1,532 to 2,042 s each on 8 vCPUs (AMD EPYC).", "CCSD(T) in a triple-zeta basis, and MP2 in that and a quadruple-zeta one, in PySCF, 3 runs (19 atoms): 71 to 8,568 s each on 32 vCPUs (AMD EPYC).", "CCSD(T) in a triple-zeta basis, and MP2 in that and a quadruple-zeta one, in PySCF (13 atoms): 3,160 s on 16 vCPUs (Intel Xeon).", "CCSD(T) in a triple-zeta basis, and MP2 in that and a quadruple-zeta one, in PySCF (6 atoms): 22 s on 4 vCPUs (AMD EPYC).", "ωB97X-D3(BJ) relaxations and vibrations, and single points in four functionals, in PySCF (19 atoms): 1,185 s on 16 vCPUs (Intel Xeon)."]}